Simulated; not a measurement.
{"reaction": "SiCl4 + SiH2Cl2 → SiHCl3 + SiHCl3", "what": "Exchange of ligands in the gas: Cl on Si changes places with H on the Si of SiH2Cl2.", "about": "One reaction of two uncharged molecules in the gas. The first is a precursor for atomic layer or chemical vapour deposition, a fragment of one or the product of its earlier exchanges, and the other a co-reactant, etchant, by-product or radical that it may meet. Such reactions run where doses overlap, and are only analogues of those on a surface. The reaction was listed by rule, so the same pair may react faster in another way, and its molecules may never have been made. Each is taken as a monomer, though some, such as BH3 and many of Al's, dimerise. Formulas show which atoms are joined, and no multiple bonds.", "method": {"program": "PySCF 2.15.1, in Gaussian basis sets with density fitting. Elements beyond Kr have scalar-relativistic core potentials, and lighter ones no relativity.", "search": "The learned potential OrbMol-v2 searched each molecule's shapes, conformers and spins. It sought the path from random guesses with the bonds half made, and by drawing the free molecules together, and followed each saddle down on both sides. Isomers of one complex are taken to interconvert freely.", "structures": "The lowest few forms of each molecule and the lowest path's saddles were relaxed in ωB97X-D3(BJ), in def2-TZVP with def2-SVP on C and H. So were that path's intermediates, and the reactants' complex and the deepest one where the potential binds them by over 34 kJ/mol, in one whole spin. That functional also gave the harmonic vibrations (by finite differences), the dipoles, the Mayer bond orders and the Hirshfeld charges, whose free atoms are spherical, spin-restricted Hartree–Fock ones.", "energies": "Single points on those structures in def2-TZVPD, with no counterpoise correction. ωB97M-V is the main method, and each molecule has the spin that is lowest in it. Open shells are unrestricted, and so is a singlet saddle, pair's complex or molecule with a partly filled d shell, where ωB97X-D3(BJ) finds that lower. Those states were tested for stability only in that functional, from which the others start. The d⁰ molecules of Cr, Ru and Os were tested too, unless a doubt says otherwise, but are taken as open shells only where all four functionals prefer that by 8 kJ/mol or more, since exact exchange favours it. Other singlet molecules are restricted and untested. r²SCAN has no exact exchange, and usually puts barriers too low. Spin–orbit coupling is left out, but for the levels of free O, OH and halogen atoms, which are from separate first-order PBE0 runs in our DFT code.", "CCSD(T)": "On restricted Hartree–Fock orbitals with a frozen core, in def2-TZVPP, plus MP2's change on going to def2-QZVPP. It isn't extrapolated to a complete basis. Transition metals' outer s and p shells, and the d shells of Ga to Br and In to I, are correlated in these valence bases with no counterpoise correction, which overbinds their saddles and complexes (by up to 26 kJ/mol, or 39%, in a few tests in MP2).", "thermal_terms": "Ideal gases at 1 bar, of rigid rotors with unscaled harmonic vibrations, each in one conformer. The entropy of modes under about 100 cm⁻¹ is damped by Grimme's formula. All the methods share these terms.", "rates": "Transition-state theory from the free reactants over each saddle, with Eckart's tunnelling. That is in series with their meeting, as hard spheres 5 Å across, and with the products' parting, by detailed balance with such a meeting (or for a single product, with its falling apart at kT/h). They're forward rates, in the limit of high pressure, with any complex in a steady state. An error of 10 kJ/mol changes one eightfold at 300 °C. The shared entropies' error can be tenfold too, and isn't in the spread."}, "known_errors": ["Against measurements on small molecules, ωB97M-V missed three of our five marks. Its reaction enthalpies are off by 7 kJ/mol on average (8%) in 27 cases with no transition metal, which passed, and by 20 (24%) in 14 with one, which missed. Its 16 rates of abstraction are off threefold on average, which passed. Its 12 other rates are off twentyfold, and their changes between like cases by 106%, which missed. The worst are its only two of transition metals: Ti(NMe2)4 with NH3 is ten million times too slow, for no known reason, and Fe(CO)4 with H2, which changes spin, 20,000 times too fast. Its 20 activation energies are off by 7 kJ/mol (42%), which missed. In that order CCSD(T), which lacks that Ti case, is off by 6%, 16%, elevenfold, eightfold and 21%. Four more cases have no calculated rate. Nearly all the rates are of silanes and germanes, and none is of Mo, W, Ru, Rh or Ir, nor of an exchange between centres, a silylation, an addition to an oxo or a transfer of O.", "In 47 random cases with a rate, most of them small, a separate search from other random starts gave one over ten times higher in 1 (2%), by 300,000 times, and over ten times lower in 2.", "DFT refines only the potential's lowest saddle for a stage, unless that fails. "], "molecules": {"SiCl4": {"spin": "singlet", "reacting_bonds": ["Si–Cl 2.02 Å, order 1.25"], "charges_e": ["Si +0.34"], "dipole_D": 0.01, "symmetry_number": 12}, "SiH2Cl2": {"spin": "singlet", "reacting_bonds": ["Si–H 1.47 Å, order 0.94"], "charges_e": ["Si +0.35"], "dipole_D": 1.23, "symmetry_number": 2}, "SiHCl3": {"spin": "singlet", "reacting_bonds": ["Si–H 1.47 Å, order 0.94", "Si–Cl 2.03 Å, order 1.22"], "charges_e": ["Si +0.35"], "dipole_D": 0.83, "symmetry_number": 3}}, "reaction_enthalpy_at_298_K_kJ_mol": {"ωB97M-V": -6.7, "PW6B95-D3(BJ)": -7.2, "PBE0-D3(BJ)": -7.1, "r²SCAN-D4": -7.3, "CCSD(T)": -7.2, "range": "0.6 kJ/mol, of values near zero", "signs": "agree"}, "of_which_zero_point_kJ_mol": 1.4, "reaction_entropy_at_298_K_J_mol_K": 10.1, "ωB97M-V_reaction_free_energy_at_1_bar_kJ_mol": {"100 °C": -10.5, "200 °C": -11.5, "300 °C": -12.6, "400 °C": -13.6}, "paths": [{"whole_spin": "singlet", "tries": 192, "path": "The lowest found. A lower one may exist.", "stages": [{"saddle_between": "the reactants' complex and the products' complex, by descents in DFT", "imaginary_mode_cm-1": "148i", "enthalpy_over_the_free_reactants_at_298_K_kJ_mol": {"ωB97M-V": 183.8, "PW6B95-D3(BJ)": 169.9, "PBE0-D3(BJ)": 164.7, "r²SCAN-D4": 169.9, "CCSD(T)": 191.7, "range": "27.0 kJ/mol, 15% of their mean size", "signs": "agree"}, "of_which_zero_point_kJ_mol": 5.1, "entropy_at_298_K_J_mol_K": -164.6, "parting": ["Si–Cl 2.29 Å, order 0.67", "Si–H 1.70 Å, order 0.41"], "forming": ["Si–H 1.60 Å, order 0.54", "Si–Cl 2.22 Å, order 0.76"], "other_bonds_between_the_two": ["Si–Si 2.96 Å, order 0.14"], "charge_on_the_first_reactants_atoms_e": 0.03, "structure_Å": "Cl 0.00 0.00 0.00; Si 1.92 0.68 0.07; Cl 3.57 -0.60 -0.89; Cl 2.45 2.03 1.50; Cl 1.94 1.89 -1.61; Cl 1.71 -2.95 1.19; Si 3.34 -1.74 1.01; H 2.22 -0.47 1.13; H 4.38 -2.69 0.59; Cl 4.17 -0.91 2.68"}]}], "rates": {"°C": [100, 200, 300, 400], "log10_rate_constant_cm3_per_molecule_and_s": {"ωB97M-V": [-40.9, -35.4, -31.8, -29.2], "PW6B95-D3(BJ)": [-38.9, -33.8, -30.5, -28.1], "PBE0-D3(BJ)": [-38.2, -33.2, -30.0, -27.7], "r²SCAN-D4": [-38.9, -33.8, -30.5, -28.1], "CCSD(T)": [-42.0, -36.2, -32.5, -29.8], "range": [3.8, 3.0, 2.5, 2.1]}, "ωB97M-V_log10_chance_per_collision": [-31.3, -25.8, -22.3, -19.8], "ωB97M-V_limited_at_300_°C_by": "a saddle", "ωB97M-V_tunnelling_factor_at_the_highest_saddle": [1.0, 1.0, 1.0, 1.0]}, "run_times": ["search over shapes, conformers and spins, with the learned potential OrbMol-v2, 3 runs (5 atoms): 10 to 15 s each on 4 vCPUs (AMD EPYC, Intel Xeon).", "ωB97X-D3(BJ) relaxations and vibrations, and single points in four functionals, in PySCF, 2 runs (5 atoms): 83 to 105 s each on 8 vCPUs (AMD EPYC, Intel Xeon).", "ωB97X-D3(BJ) relaxations and vibrations, and single points in four functionals, in PySCF (5 atoms): 66 s on 4 vCPUs (AMD EPYC).", "search for a reaction's path, with the learned potential OrbMol-v2, 2 runs (10 atoms): 200 to 359 s each on 16 vCPUs (AMD EPYC).", "ωB97X-D3(BJ) saddle search and vibrations, and single points in four functionals, in PySCF (10 atoms): 1,842 s on 16 vCPUs (Intel Xeon).", "CCSD(T) in a triple-zeta basis, and MP2 in that and a quadruple-zeta one, in PySCF (10 atoms): 1,650 s on 16 vCPUs (AMD EPYC).", "CCSD(T) in a triple-zeta basis, and MP2 in that and a quadruple-zeta one, in PySCF (5 atoms): 164 s on 8 vCPUs (AMD EPYC).", "CCSD(T) in a triple-zeta basis, and MP2 in that and a quadruple-zeta one, in PySCF, 2 runs (5 atoms): 63 to 143 s each on 4 vCPUs (AMD EPYC)."]}